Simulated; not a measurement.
{"material": "F-43m SiC(110) on R-3 CaPdF₆(12-32)", "family": "junctions of semiconductors and insulators", "design": {"substrate": "CaPdF6", "film": "SiC", "fit": 1}, "method": "One abrupt interface between two stoichiometric slabs in vacuum, at 0 K, with the film strained to the substrate. Indices are on the axes of each space group's standard setting. Each crystal was relaxed beforehand in r²SCAN+rVV10 in VASP. The learned potential PET-MAD ranked its faces and endings, and with D3 chose the arrangement, and but for magnetic metals and some other magnets set the film's thinning and inner displacements and each slab's far face, which DFT holds as they are. r²SCAN+rVV10 in our DFT code (PAW, 480 eV, dipole correction) relaxed up to 6 Å on each side of the interface, and the same atoms of each slab alone, for up to three pairs of endings. The values are those of the pair with the highest work of separation less the cost of its two cuts, which is the potential's less what the bare slabs gain in DFT. Band edges are those of the unstrained bulk crystals in HSE06, plus any spin–orbit shift from r²SCAN in VASP, lined up by the atoms' potentials in each slab's middle, and followed to the interface along any field there.", "check_against_measurements": {"summary": "The valence offsets were compared with published measurements on 103 pairs, whatever face was measured, and the conduction offsets on 40, many of them derived from measured gaps. They were 0.91 and 0.93 eV off (root mean square). Half of the valence offsets were within 0.38 eV, but 19 missed by over 1 eV, and the worst by 3.9 eV. Sorted afterwards, those with a face that is said to be made neutral by a partly filled plane, or with a warning of a field, did no better than predicting no change, and those with a gap of over 6 eV were about 1.2 eV off. The work and the dipole are unchecked. About a fifth of the library was added after this comparison: most of its magnets, ordered alloys and semimetals, every crystal of over 24 atoms, and those with Pr, Nd or a noble gas.", "properties": {"valence offset": {"bar": "missed, with a mean error in a change of 0.92 eV, against a bar of 0.35 and 1.76 for predicting no change", "least_change_taken_as_resolved": "0.95 eV"}, "conduction offset": {"bar": "missed, with a mean error in a change of 0.70 eV, against a bar of 0.35 and 1.42 for predicting no change", "least_change_taken_as_resolved": "0.95 eV"}}}, "known_limit": "Our DFT code often warns that a k-mesh, which is shifted off Γ, lacks the crystal's symmetry. For 107 bulk crystals with that warning, the HSE06 gaps were within 0.1 eV of VASP's. Its effect on the slabs is untested.", "warnings": ["Nothing tests how far the two crystals would react in time, or whether this interface could be grown. Other faces, endings or oxygen contents can give very different values."], "caution": "Some of these results are doubtful; see the notes after them.", "substrate": {"formula": "CaPdF6", "space_group": "R-3", "lattice_lengths_A": [5.058, 5.058, 14.7], "face": "(12-32)", "cells_in_the_ending": 1, "outer_planes_before_relaxing": "F₂, F at 0.4 Å, CaPd at 1.2 Å, F₂ at 1.7 Å (the cut goes through a plane of F₂, and leaves it partly filled, with F)", "on_the_relaxed_bare_face": "each element's outermost atom lies at a depth of 0.0 Å for F, 1.5 Å for Pd and 2.0 Å for Ca", "hse06_gap_eV": 4.43, "r2scan_rvv10_gap_without_spin_orbit_coupling_eV": 2.65, "spin_orbit_coupling_included": true, "bare_ionisation_energy_eV": 10.36, "bare_electron_affinity_eV": 5.93}, "film": {"formula": "SiC", "space_group": "F-43m", "lattice_lengths_A": [4.35, 4.35, 4.35], "face": "(110)", "cells_in_the_ending": 1, "outer_planes_before_relaxing": "SiC, SiC at 1.5 Å", "on_the_relaxed_bare_face": "each element's outermost atom lies at a depth of 0.0 Å for C and 0.2 Å for Si", "note": "The lattice lengths are the unstrained crystal's, and the bare levels the strained film's.", "hse06_gap_eV": 2.22, "r2scan_rvv10_gap_without_spin_orbit_coupling_eV": 1.68, "spin_orbit_coupling_included": false, "bare_ionisation_energy_eV": 6.73, "bare_electron_affinity_eV": 4.5}, "fit": "5 cells of SiC(110) on 1 of CaPdF₆(12-32), with [1-11] along [2-201], in 67.2 Å² and 216 atoms; the film is strained by +1.3% and −0.9% in the plane and +0.3% along its normal", "values": {"valence_offset_eV": 2.41, "conduction_offset_eV": 0.2, "work_of_separation_J_per_m2": 3.61, "shortest_distance_across_A": 1.46, "interface_dipole_eV": -1.23, "alignment": "staggered (type II), with the lower conduction edge in CaPdF₆ and the higher valence edge in SiC"}, "standard_errors": {}, "definitions": {"valence_offset_eV": "The film's valence edge less the substrate's.", "conduction_offset_eV": "The film's conduction edge less the substrate's.", "work_of_separation_J_per_m2": "The energy to part the interface into two relaxed slabs, with the film still strained.", "shortest_distance_across_A": "The shortest distance between an atom of the substrate and one of the film.", "interface_dipole_eV": "How far joining raises the film's levels against the substrate's, from where a common vacuum level puts them."}, "search": ["the learned potential PET-MAD, with D3's dispersion, relaxed 32 placings, and has a work of separation of 3.86 J/m² for this one", "CaPdF₆ ends, before relaxing and in one cell of its face, in F₂, F at 0.4 Å, CaPd at 1.2 Å, F₂ at 1.7 Å (the cut goes through a plane of F₂, and leaves it partly filled, with F)", "SiC ends, before relaxing and in one cell of its face, in SiC, SiC at 1.5 Å"], "other_endings": [], "bonding": "shortest distance across 1.46 Å (C–F, the film's atom first); contacts within 1.17 times their covalent radii and 0.7 Å of both atoms' shortest: C–F 1.5 per nm² at 1.46 Å, Si–F 7.4 per nm² at 1.61–1.65 Å, C–Pd 1.5 per nm² at 2.06 Å", "structure": {"cell_A": [[7.624, 0.0, 0.0], [2.444, 8.817, 0.0], [0.0, 0.0, 51.2]], "symbols": "F F F Ca Pd F F F F F F Ca Pd F F F F F F Ca Pd F F F F F F Ca Pd F F F F F F Ca Pd F F F F F F Ca Pd F F F F F F Ca Pd F F F F F F Ca Pd F F F F F F Ca Pd F F F F F F Ca Pd F F F F F F Ca Pd F F F F F F Ca Pd F F F Si C Si C Si C Si C Si C Si C Si C Si C Si C Si C Si C Si C Si C Si C Si C Si C Si C Si C Si C Si C Si C Si C Si C Si C Si C Si C Si C Si C Si C Si C Si C Si C Si C Si C Si C Si C Si C Si C Si C Si C Si C Si C Si C Si C Si C Si C Si C Si C Si C Si C Si C Si C Si C Si C Si C Si C Si C Si C Si C Si C", "substrate_atoms": 96, "positions_from_the_learned_potential_A": [[2.48, 6.08, 6.6], [9.38, 8.66, 7.48], [7.56, 6.61, 7.46], [5.76, 7.08, 8.68], [9.35, 6.85, 8.13], [3.9, 0.4, 8.31], [3.07, 3.01, 8.98], [1.29, 1.03, 8.95], [3.52, 7.06, 8.81], [1.68, 5.16, 9.05], [8.55, 7.7, 9.68], [6.76, 1.02, 9.59], [3.0, 1.31, 9.77], [7.08, 3.24, 10.01], [6.79, 5.91, 10.21], [4.64, 4.48, 10.45], [4.74, 1.55, 10.53], [5.36, 8.34, 10.62], [2.14, 2.19, 11.22], [2.47, 4.45, 11.1], [6.35, 4.44, 11.33], [2.81, 6.66, 11.65], [7.5, 0.53, 11.68], [7.87, 7.66, 12.13], [8.07, 4.51, 12.14], [5.91, 2.98, 12.46], [5.61, 5.67, 12.59], [5.8, 7.89, 12.89], [9.61, 7.89, 12.89], [3.7, 1.28, 13.25], [3.24, 3.98, 13.34], [1.19, 2.28, 13.67], [3.7, 8.1, 13.72], [9.28, 6.4, 14.05], [6.37, 0.28, 14.14], [6.71, 2.49, 14.5], [2.9, 2.49, 14.5], [7.05, 4.7, 14.87], [6.59, 7.4, 14.96], [4.54, 5.7, 15.29], [4.61, 2.7, 15.33], [2.56, 1.01, 15.67], [2.1, 3.7, 15.75], [2.44, 5.92, 16.12], [6.26, 5.92, 16.12], [2.79, 8.13, 16.48], [7.5, 2.0, 16.57], [5.46, 0.31, 16.9], [7.97, 6.13, 16.95], [5.92, 4.43, 17.28], [5.46, 7.13, 17.37], [3.36, 0.52, 17.73], [7.17, 0.52, 17.73], [3.7, 2.73, 18.1], [3.24, 5.43, 18.19], [1.19, 3.73, 18.52], [1.26, 0.73, 18.56], [9.28, 7.85, 18.9], [6.37, 1.73, 18.98], [6.71, 3.94, 19.35], [2.9, 3.94, 19.35], [7.05, 6.15, 19.71], [4.15, 0.03, 19.8], [4.54, 7.15, 20.13], [4.61, 4.15, 20.18], [2.56, 2.46, 20.51], [2.1, 5.15, 20.6], [2.45, 7.33, 20.95], [6.25, 7.37, 20.95], [7.77, 0.74, 21.38], [7.61, 3.37, 21.57], [5.38, 1.96, 21.87], [7.97, 7.49, 21.82], [5.89, 5.91, 22.13], [5.46, 8.7, 22.15], [3.29, 2.21, 22.58], [7.08, 1.91, 22.72], [3.76, 4.38, 22.76], [3.09, 7.17, 23.06], [1.3, 4.31, 24.03], [1.22, 1.64, 23.55], [6.49, 0.47, 23.88], [6.39, 3.15, 24.04], [6.96, 5.42, 24.0], [3.1, 4.88, 24.5], [2.39, 7.76, 26.44], [3.58, 1.28, 24.69], [6.72, 7.56, 24.43], [4.86, 5.67, 24.93], [4.85, 3.13, 26.4], [2.32, 4.92, 26.45], [4.62, 8.21, 24.19], [5.42, 0.61, 25.68], [7.4, 1.4, 26.37], [7.46, 6.38, 26.5], [4.78, 8.31, 26.47], [5.49, 6.65, 44.37], [4.67, 8.2, 44.6], [2.88, 0.3, 43.13], [4.71, 5.57, 43.09], [5.36, 6.47, 41.52], [4.7, 8.24, 41.55], [2.88, 0.3, 40.0], [4.72, 5.59, 40.0], [5.36, 6.47, 38.46], [4.7, 8.24, 38.46], [2.88, 0.3, 36.92], [4.73, 5.59, 36.92], [5.36, 6.47, 35.38], [4.7, 8.24, 35.38], [2.88, 0.3, 33.84], [4.73, 5.59, 33.84], [5.36, 6.47, 32.3], [4.7, 8.23, 32.31], [2.89, 0.31, 30.77], [4.72, 5.57, 30.81], [5.35, 6.47, 29.24], [4.72, 8.26, 29.22], [2.91, 0.37, 27.7], [4.66, 5.53, 27.87], [2.99, 3.12, 44.37], [2.17, 4.67, 44.6], [2.83, 5.59, 43.13], [2.21, 2.04, 43.09], [2.86, 2.95, 41.52], [2.2, 4.71, 41.55], [2.82, 5.59, 40.0], [2.22, 2.06, 40.0], [2.86, 2.95, 38.46], [2.19, 4.71, 38.46], [2.83, 5.59, 36.92], [2.22, 2.07, 36.92], [2.86, 2.95, 35.38], [2.19, 4.71, 35.38], [2.83, 5.59, 33.84], [2.22, 2.07, 33.84], [2.84, 2.95, 32.29], [2.2, 4.72, 32.3], [2.83, 5.57, 30.76], [2.21, 2.06, 30.77], [2.86, 2.93, 29.18], [2.17, 4.68, 29.25], [2.89, 5.6, 27.82], [2.17, 1.99, 27.8], [2.93, 8.41, 44.37], [7.29, 1.14, 44.6], [7.95, 2.06, 43.13], [2.15, 7.33, 43.09], [2.8, 8.24, 41.52], [7.32, 1.18, 41.55], [7.95, 2.06, 40.0], [2.16, 7.35, 40.0], [2.8, 8.24, 38.46], [7.32, 1.18, 38.46], [7.95, 2.06, 36.92], [2.16, 7.36, 36.92], [2.8, 8.24, 35.38], [7.32, 1.18, 35.38], [7.95, 2.06, 33.84], [2.16, 7.36, 33.84], [2.8, 8.24, 32.3], [7.31, 1.18, 32.31], [7.94, 2.07, 30.74], [2.17, 7.34, 30.75], [2.83, 8.28, 29.21], [7.31, 1.19, 29.18], [8.01, 2.18, 27.68], [2.1, 7.29, 27.77], [8.05, 4.89, 44.37], [7.23, 6.43, 44.6], [7.89, 7.35, 43.13], [7.27, 3.8, 43.09], [7.92, 4.71, 41.52], [7.26, 6.48, 41.55], [7.89, 7.35, 40.0], [7.28, 3.82, 40.0], [7.92, 4.71, 38.46], [7.26, 6.47, 38.46], [7.89, 7.35, 36.92], [7.29, 3.83, 36.92], [7.92, 4.71, 35.38], [7.26, 6.47, 35.38], [7.89, 7.35, 33.84], [7.29, 3.83, 33.84], [7.92, 4.72, 32.3], [7.27, 6.49, 32.31], [7.89, 7.36, 30.77], [7.28, 3.84, 30.8], [7.9, 4.7, 29.22], [7.24, 6.46, 29.27], [7.85, 7.31, 27.75], [7.23, 3.78, 27.82], [5.55, 1.36, 44.37], [4.73, 2.91, 44.6], [5.39, 3.83, 43.13], [4.77, 0.28, 43.09], [5.42, 1.18, 41.52], [4.76, 2.95, 41.55], [5.39, 3.83, 40.0], [4.78, 0.3, 40.0], [5.42, 1.18, 38.46], [4.75, 2.95, 38.46], [5.39, 3.83, 36.92], [4.78, 0.3, 36.92], [5.42, 1.18, 35.38], [4.75, 2.95, 35.38], [5.39, 3.83, 33.84], [4.78, 0.3, 33.84], [5.41, 1.19, 32.29], [4.74, 2.95, 32.3], [5.39, 3.81, 30.75], [4.79, 0.3, 30.74], [5.42, 1.18, 29.15], [4.76, 2.93, 29.19], [5.43, 3.91, 27.67], [4.76, 0.22, 27.62]], "relaxed_positions_A": [[2.48, 6.08, 6.6], [9.38, 8.66, 7.48], [7.56, 6.61, 7.46], [5.76, 7.08, 8.68], [9.35, 6.85, 8.13], [3.9, 0.4, 8.31], [3.07, 3.01, 8.98], [1.29, 1.03, 8.95], [3.52, 7.06, 8.81], [1.68, 5.16, 9.05], [8.55, 7.7, 9.68], [6.76, 1.02, 9.59], [3.0, 1.31, 9.77], [7.08, 3.24, 10.01], [6.79, 5.91, 10.21], [4.64, 4.48, 10.45], [4.74, 1.55, 10.53], [5.36, 8.34, 10.62], [2.14, 2.19, 11.22], [2.47, 4.45, 11.1], [6.35, 4.44, 11.33], [2.81, 6.66, 11.65], [7.5, 0.53, 11.68], [7.87, 7.66, 12.13], [8.07, 4.51, 12.14], [5.91, 2.98, 12.46], [5.61, 5.67, 12.59], [5.8, 7.89, 12.89], [9.61, 7.89, 12.89], [3.7, 1.28, 13.25], [3.24, 3.98, 13.34], [1.19, 2.28, 13.67], [3.7, 8.1, 13.72], [9.28, 6.4, 14.05], [6.37, 0.28, 14.14], [6.71, 2.49, 14.5], [2.9, 2.49, 14.5], [7.05, 4.7, 14.87], [6.59, 7.4, 14.96], [4.54, 5.7, 15.29], [4.61, 2.7, 15.33], [2.56, 1.01, 15.67], [2.1, 3.7, 15.75], [2.44, 5.92, 16.12], [6.26, 5.92, 16.12], [2.79, 8.13, 16.48], [7.5, 2.0, 16.57], [5.46, 0.31, 16.9], [7.97, 6.13, 16.95], [5.92, 4.43, 17.28], [5.46, 7.13, 17.37], [3.36, 0.52, 17.73], [7.17, 0.52, 17.73], [3.7, 2.73, 18.1], [3.24, 5.43, 18.19], [1.19, 3.73, 18.52], [1.26, 0.73, 18.56], [9.28, 7.85, 18.9], [6.37, 1.73, 18.98], [6.71, 3.94, 19.35], [2.9, 3.94, 19.35], [7.05, 6.15, 19.71], [4.15, 0.03, 19.8], [4.54, 7.15, 20.13], [4.61, 4.15, 20.18], [2.56, 2.46, 20.51], [2.1, 5.15, 20.6], [2.46, 7.34, 20.99], [6.26, 7.38, 20.95], [7.64, 0.74, 21.3], [7.55, 3.39, 21.51], [5.31, 2.02, 21.85], [7.97, 7.54, 21.78], [5.92, 5.92, 22.14], [5.46, 8.71, 22.13], [3.23, 2.27, 22.66], [7.02, 1.92, 22.67], [3.74, 4.43, 22.72], [3.08, 7.26, 23.06], [1.33, 4.29, 23.96], [1.16, 1.62, 23.47], [6.4, 0.52, 23.85], [6.39, 3.16, 24.0], [6.99, 5.39, 24.08], [3.1, 4.91, 24.46], [2.38, 7.76, 26.39], [3.52, 1.21, 24.65], [6.78, 7.52, 24.34], [4.86, 5.73, 24.87], [4.87, 3.17, 26.36], [2.3, 4.91, 26.4], [4.68, 8.12, 24.21], [5.41, 0.65, 25.71], [7.45, 1.42, 26.34], [7.44, 6.37, 26.47], [4.79, 8.3, 26.47], [5.48, 6.65, 44.39], [4.66, 8.2, 44.62], [2.87, 0.3, 43.15], [4.7, 5.57, 43.11], [5.35, 6.47, 41.54], [4.69, 8.24, 41.57], [2.87, 0.3, 40.02], [4.71, 5.59, 40.02], [5.35, 6.47, 38.48], [4.69, 8.24, 38.48], [2.87, 0.3, 36.94], [4.71, 5.59, 36.94], [5.35, 6.47, 35.4], [4.69, 8.24, 35.4], [2.87, 0.3, 33.86], [4.71, 5.59, 33.86], [5.35, 6.47, 32.32], [4.69, 8.23, 32.32], [2.88, 0.31, 30.77], [4.71, 5.58, 30.8], [5.34, 6.47, 29.24], [4.7, 8.24, 29.23], [2.91, 0.36, 27.72], [4.65, 5.51, 27.86], [2.98, 3.12, 44.39], [2.16, 4.67, 44.62], [2.81, 5.59, 43.15], [2.2, 2.04, 43.11], [2.85, 2.94, 41.54], [2.19, 4.71, 41.57], [2.81, 5.59, 40.02], [2.21, 2.06, 40.02], [2.84, 2.94, 38.48], [2.18, 4.71, 38.48], [2.82, 5.59, 36.94], [2.21, 2.06, 36.94], [2.84, 2.94, 35.4], [2.18, 4.71, 35.4], [2.82, 5.59, 33.86], [2.21, 2.06, 33.86], [2.84, 2.94, 32.32], [2.18, 4.71, 32.32], [2.82, 5.58, 30.78], [2.21, 2.06, 30.79], [2.84, 2.93, 29.22], [2.16, 4.68, 29.26], [2.86, 5.58, 27.8], [2.18, 2.0, 27.8], [2.92, 8.41, 44.39], [7.28, 1.14, 44.62], [7.94, 2.06, 43.15], [2.14, 7.33, 43.11], [2.79, 8.24, 41.54], [7.31, 1.18, 41.57], [7.94, 2.06, 40.02], [2.15, 7.35, 40.02], [2.79, 8.23, 38.48], [7.3, 1.18, 38.48], [7.94, 2.06, 36.94], [2.15, 7.35, 36.94], [2.79, 8.23, 35.4], [7.3, 1.18, 35.4], [7.94, 2.06, 33.86], [2.15, 7.35, 33.86], [2.79, 8.23, 32.31], [7.3, 1.18, 32.31], [7.94, 2.06, 30.76], [2.16, 7.35, 30.75], [2.81, 8.26, 29.21], [7.31, 1.19, 29.19], [8.0, 2.16, 27.69], [2.09, 7.27, 27.74], [8.04, 4.89, 44.39], [7.22, 6.43, 44.62], [7.88, 7.35, 43.15], [7.26, 3.8, 43.11], [7.91, 4.71, 41.54], [7.25, 6.47, 41.57], [7.88, 7.35, 40.02], [7.27, 3.82, 40.02], [7.91, 4.71, 38.48], [7.25, 6.47, 38.48], [7.88, 7.35, 36.94], [7.28, 3.83, 36.94], [7.91, 4.71, 35.4], [7.25, 6.47, 35.4], [7.88, 7.35, 33.86], [7.28, 3.83, 33.86], [7.9, 4.71, 32.32], [7.25, 6.48, 32.32], [7.88, 7.36, 30.78], [7.27, 3.82, 30.8], [7.89, 4.69, 29.24], [7.23, 6.46, 29.27], [7.84, 7.29, 27.74], [7.22, 3.77, 27.81], [5.54, 1.36, 44.39], [4.72, 2.91, 44.62], [5.38, 3.82, 43.15], [4.76, 0.28, 43.11], [5.41, 1.18, 41.54], [4.75, 2.95, 41.57], [5.37, 3.82, 40.02], [4.77, 0.3, 40.02], [5.41, 1.18, 38.48], [4.74, 2.94, 38.48], [5.38, 3.83, 36.94], [4.77, 0.3, 36.94], [5.41, 1.18, 35.4], [4.74, 2.94, 35.4], [5.38, 3.83, 33.86], [4.77, 0.3, 33.86], [5.41, 1.18, 32.3], [4.74, 2.94, 32.32], [5.37, 3.81, 30.77], [4.78, 0.3, 30.74], [5.42, 1.18, 29.15], [4.74, 2.93, 29.21], [5.42, 3.89, 27.69], [4.76, 0.22, 27.62]], "largest_force_eV_per_A": 0.049}, "notes_on_the_results": {"warnings": ["CaPdF₆'s bare levels, and so the dipole, are those of its partly filled plane, and may be far from a real surface's. So may the line-up, where the crystals hardly bond.", "Alone, the slab of SiC has states deep in its gap, as a face that isn't fully reconstructed does. Its bare levels, the dipole and the work may therefore be far from a real surface's, and so may the line-up where the crystals hardly bond.", "The joined cell has next to no gap in r²SCAN, so the offsets depend on how the states there are filled.", "The joined cell has rearranged, moving an atom of F in CaPdF₆ by 3.5 Å, and another search could end elsewhere.", "The crystals have begun to react or mix, and the values include that. These atoms have lost at least half of their shortest bonds to their own crystal, and are bonded to the other: 1 F of CaPdF₆ (from Pd to C), 3 F of CaPdF₆ (from Pd to Si) and 1 Pd of CaPdF₆ (from F to C)."]}, "run_times": ["structure search with the learned potential PET-MAD and D3 (216 atoms): 825 s on 16 vCPUs (AMD EPYC).", "r²SCAN+rVV10 potentials and edges of a bulk crystal in our DFT code, 2 runs (2 to 8 atoms): 6 to 11 s each on 16 vCPUs (Intel Xeon).", "HSE06 band edges of a bulk crystal in our DFT code, 2 runs (2 to 8 atoms): 8 to 24 s each on 16 vCPUs (AMD EPYC, Intel Xeon).", "r²SCAN+rVV10 relaxation of a slab in our DFT code, 3 runs (96 to 216 atoms): 77 to 643 s each on 16 vCPUs (Intel Xeon).", "r²SCAN+rVV10 single point of a slab in our DFT code, 3 runs (96 to 216 atoms): 83 to 926 s each on 16 vCPUs (AMD EPYC, Intel Xeon)."]}